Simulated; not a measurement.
{"subject": "a clean grain boundary", "material": "TaC (rock salt)", "boundary": "Σ67 (337)[1-10] symmetric tilt boundary", "method": "Plane-wave PAW DFT in our DFT code, at 0 K, without vibrations or spin–orbit coupling. The cell is a periodic bicrystal of 88 atoms, with two equivalent boundaries about 12 Å apart. r²SCAN relaxed its atoms (to 0.01 eV/Å, from a shaken start in place of the program's test for saddles) and its third vector, with the other two held at r²SCAN's bulk lattice. The boundary's energy is the bicrystal's excess over the perfect crystal, on the same k-points in the plane. The work of separation is the energy to part one boundary into two faces in 2 times its repeat, so it has no plastic work and no larger reconstruction. The faces are as the cut leaves them, and may keep part of the boundary. They may also be rough, or rebuild within that repeat as they relax. r²SCAN relaxed the faces on a coarser mesh, and their energy is on one as fine as the bicrystal's. Wherever its k-points in the plane aren't the bicrystal's, the work counts from a further single point of the bicrystal on them. The values in PBEsol and RPBE are single points on r²SCAN's structures, scaled evenly to each method's own bulk volume. The bicrystal's mesh has 88 k-points, a Gaussian smearing of 0.15 eV is extrapolated to none, and the smooth cutoff's middle is 450 eV in r²SCAN, 450 eV in PBEsol and 450 eV in RPBE. The search for lower electronic states was on for these energies.", "search": "Potentials only proposed the structures. 851 trials, many with annealing, varied the grains' slide and the boundary's number of atoms, in repeats of up to 2 coincidence cells, at the crystal's own composition. Most ran on the learned potential NEP89, and the learned potential PET-MAD ranked the best. The first two searches, which were independent, ended on the same energy. r²SCAN relaxed 4 candidates, and this is the lowest that ended soundly, or the simplest within 0.003 J/m² plus 0.7% of it. The cut is the weaker in r²SCAN of the two weakest that the potential found in 737 trials, in the boundary's own repeat and a larger one. It tried flat and wavy cuts, and others from annealing which side each atom goes to, on a fitted count of broken bonds.", "lab_check": "Our energies of conducting compounds' boundaries have no lab check, as we found no usable measurement.", "our_tests": "These are of samples from all our crystals. Of 62 boundaries searched again, about three times as long and from other seeds, 4 fell by 3 to 5% in energy and no other by over 1%. In 30, grains 1.7 times as thick changed the energy by 1.3% on average (at most 6.5%), and the excess volume by 0.03 Å (10% of its mean). Relaxing 13 again, with no symmetry and the program's own tolerances and test for saddles, left 12 within 0.5%, while one grain of the other transformed. On six, VASP's r²SCAN was within 3% of our DFT code's in the work of separation, and in the energy within 4%, or 0.003 J/m² for a twin of 0.02.", "doubts": ["Its work of separation is an upper bound, as a larger repeat or a further search may find a weaker cut."], "geometry": {"relation": "The upper grain is the lower one turned by 180° about the boundary's normal.", "disorientation_deg": 60.5, "lower_grain's_directions": {"x": "[1-10]", "y": "[77-6]"}, "r²SCAN_lattice_constants_A": [4.462, 4.462, 4.462], "in_series": ["symmetric tilt about [1-10], at 62.4° (the tilt angle, which is 0° on (001))"]}, "boundary_energy_J_m2": {"r²SCAN": 2.389, "PBEsol": 2.451, "RPBE": 2.197}, "work_of_separation_J_m2": {"r²SCAN": 3.81, "PBEsol": 4.25, "RPBE": 3.16}, "agreement": "The methods agree on the sign of the boundary's energy, and span 11% of r²SCAN's value. The methods agree on the sign of the work of separation, and span 29% of r²SCAN's value.", "r²SCAN_plain_faces": {"about": "r²SCAN relaxed the perfect crystal's slab, 14 Å thick or more and in its smallest repeat, at the flat cut on this plane that the potential found weakest. Where the grains' planes differ, it's the mean of their two slabs. The work to those faces is the work of that cleaving less the boundary's energy.", "work_of_cleaving_the_perfect_crystal_J_m2": 6.42, "work_of_separation_to_those_faces_J_m2": 4.03}, "r²SCAN_form": {"about": "A bond joins unlike atoms within 2.79 Å, so any between like atoms go uncounted. An atom is disturbed if its nearest shells, of twelve or more atoms, lie, as a root mean square, over a tenth of the shortest bond from their places in either grain. A hole's radius is the distance from its middle to the nearest nucleus. Counts are for one boundary.", "excess_volume_A3_per_A2": 0.38, "repeat_in_coincidence_cells": 1, "repeat's_area_A2": 40.7, "the_boundary's_plane_is": "a mirror", "disturbed_atoms_per_nm2": 41.7, "net_bonds_missing_per_nm2": 9.8, "bonds_cut_in_separation_per_nm2": 22.1, "shortest_distances_A": {"bicrystal": {"C–C": 1.48, "C–Ta": 2.06, "Ta–Ta": 2.63}, "bulk": {"C–C": 3.16, "C–Ta": 2.23, "Ta–Ta": 3.16}}, "roomiest_hole's_radius_A": {"bicrystal": 2.2, "bulk": 1.93}}, "r²SCAN_sites": {"about": "The 12 most disturbed of the boundary's unlike sites, and then the bulk's.", "columns": ["element", "height_over_the_boundary_A", "in_each_repeat", "bonds", "shortest_bond_A", "mean_bond_A", "voronoi_volume_A3", "bader_charge_e"], "rows": [["Ta", 0.0, 1, 6, 2.25, 2.36, 14.6, 1.78], ["C", 0.0, 1, 6, 2.3, 2.37, 13.8, -1.75], ["Ta", 0.0, 1, 6, 2.18, 2.22, 12.4, 1.71], ["C", 0.74, 2, 5, 2.24, 2.27, 10.3, -1.4], ["Ta", 1.32, 2, 5, 2.06, 2.2, 11.8, 1.62], ["C", 1.23, 2, 5, 2.17, 2.21, 12.0, -1.74], ["Ta", 1.68, 2, 5, 2.14, 2.21, 13.2, 1.68], ["Ta", 2.01, 2, 6, 2.17, 2.27, 11.7, 2.01], ["C", 2.15, 2, 6, 2.16, 2.28, 12.0, -1.98], ["C", 1.91, 2, 6, 2.18, 2.2, 10.6, -2.0], ["Ta", 3.06, 2, 6, 2.19, 2.24, 11.2, 2.01], ["C", 2.99, 2, 6, 2.06, 2.21, 10.8, -2.0], ["Ta", "bulk", null, 6, 2.23, 2.23, 11.1, 2.01], ["C", "bulk", null, 6, 2.23, 2.23, 11.1, -2.01]]}, "r²SCAN_other_forms": [{"repeat_in_coincidence_cells": 1, "boundary_energy_J_m2": 2.579, "excess_volume_A3_per_A2": 0.23}, {"repeat_in_coincidence_cells": 2, "boundary_energy_J_m2": 2.684, "excess_volume_A3_per_A2": 0.32}], "r²SCAN_structure": {"about": "The relaxed bicrystal, in Cartesian Å. One boundary lies at z = 12.37, and the other at about 0.", "cell": [[3.155, 0.0, 0.0], [-1.578, 12.912, 0.0], [0.0, 0.0, 24.741]], "atoms": ["C 0.79 1.18 0.00", "Ta 0.79 4.65 0.00", "Ta -0.79 10.29 0.00", "C 2.37 6.06 0.74", "C 0.79 11.32 1.23", "Ta 2.37 2.21 1.32", "Ta 0.79 7.45 1.68", "C 0.79 3.59 1.91", "Ta -0.79 12.59 2.01", "C -0.79 8.84 2.15", "Ta 2.37 4.91 2.68", "C 2.37 1.01 2.99", "Ta 0.79 10.06 3.06", "C 0.79 6.26 3.47", "Ta 0.79 2.40 3.83", "C -0.79 11.46 3.93", "Ta -0.79 7.64 4.23", "C 2.37 3.77 4.61", "Ta 0.79 12.86 4.80", "C 0.79 8.98 5.06", "Ta 0.79 5.15 5.37", "C 0.79 1.25 5.69", "Ta -0.79 10.33 5.85", "C -0.79 6.46 6.19", "Ta 2.37 2.58 6.52", "C 0.79 11.67 6.68", "Ta 0.79 7.76 7.00", "C 0.79 3.93 7.31", "Ta 0.79 0.06 7.57", "C -0.79 9.15 7.76", "Ta 2.37 5.27 8.15", "C 2.37 1.45 8.44", "Ta 0.79 10.51 8.54", "C 0.79 6.65 8.90", "Ta 0.79 2.86 9.31", "C -0.79 11.91 9.38", "Ta -0.79 8.00 9.69", "C 2.37 4.07 10.22", "Ta 2.37 0.33 10.36", "C 0.79 9.32 10.46", "Ta 0.79 5.47 10.69", "Ta -0.79 10.70 11.05", "C 0.79 1.59 11.14", "C -0.79 6.85 11.63", "C 0.79 11.73 12.37", "Ta 0.79 8.26 12.37", "Ta 2.37 2.62 12.37", "C -0.79 6.85 13.11", "C 0.79 1.59 13.60", "Ta -0.79 10.70 13.69", "Ta 0.79 5.47 14.05", "C 0.79 9.32 14.28", "Ta 2.37 0.33 14.38", "C 2.37 4.07 14.52", "Ta -0.79 8.00 15.05", "C -0.79 11.91 15.36", "Ta 0.79 2.86 15.43", "C 0.79 6.65 15.84", "Ta 0.79 10.51 16.20", "C 2.37 1.45 16.30", "Ta 2.37 5.27 16.60", "C -0.79 9.15 16.98", "Ta 0.79 0.06 17.17", "C 0.79 3.93 17.43", "Ta 0.79 7.76 17.74", "C 0.79 11.67 18.06", "Ta 2.37 2.58 18.22", "C -0.79 6.46 18.56", "Ta -0.79 10.33 18.89", "C 0.79 1.25 19.05", "Ta 0.79 5.15 19.38", "C 0.79 8.98 19.68", "Ta 0.79 12.86 19.94", "C 2.37 3.77 20.13", "Ta -0.79 7.64 20.52", "C -0.79 11.46 20.81", "Ta 0.79 2.40 20.91", "C 0.79 6.26 21.27", "Ta 0.79 10.06 21.68", "C 2.37 1.01 21.75", "Ta 2.37 4.91 22.06", "C -0.79 8.84 22.59", "Ta -0.79 12.59 22.73", "C 0.79 3.59 22.83", "Ta 0.79 7.45 23.06", "Ta 2.37 2.21 23.42", "C 0.79 11.32 23.51", "C 2.37 6.06 24.00"]}, "notes_on_the_results": {"doubts": ["In r²SCAN the cleaved cell is spin-polarised."]}, "run_times": ["search for the boundary's low forms, on the learned potential NEP89 (in LAMMPS) and the learned potential PET-MAD, 2 runs: 730 to 997 s each on 16 vCPUs (AMD EPYC).", "r²SCAN relaxation of the bulk, in our DFT code (2 atoms): 16 s on 16 vCPUs (AMD EPYC).", "r²SCAN relaxation of one form of the boundary, with single points of it and of the perfect crystal, in our DFT code, 3 runs (88 atoms): 816 to 3,310 s each on 16 vCPUs (AMD EPYC, Intel Xeon).", "r²SCAN relaxation of one form of the boundary, with single points of it and of the perfect crystal, in our DFT code (172 atoms): 988 s on 32 vCPUs (Intel Xeon).", "r²SCAN single points of the bicrystal and the perfect crystal, in our DFT code, 3 runs (88 to 172 atoms): 71 to 113 s each on one H100.", "search for the weakest cut, on the learned potential PET-MAD, 2 runs (88 to 176 atoms): 84 to 151 s each on 16 vCPUs (AMD EPYC).", "r²SCAN relaxation and single point of the cleaved cell, in our DFT code, 5 runs (52 to 176 atoms): 46 to 331 s each on one H100.", "search for the weakest cut, by annealing on broken bonds and then on the learned potential PET-MAD, 2 runs (88 to 176 atoms): 177 to 223 s each on 16 vCPUs (AMD EPYC, Intel Xeon).", "r²SCAN single point of the bicrystal, on the k-points of its wider cleaved cell, in our DFT code (88 atoms): 79 s on one H100.", "PBEsol relaxation of the bulk, in our DFT code (2 atoms): 16 s on 16 vCPUs (AMD EPYC).", "PBEsol single points of the bicrystal and the perfect crystal, in our DFT code (88 atoms): 60 s on one H100.", "PBEsol single point of the cleaved cell, in our DFT code (176 atoms): 130 s on one H100.", "PBEsol single point of the bicrystal, on the k-points of its wider cleaved cell, in our DFT code (88 atoms): 43 s on one H100.", "RPBE relaxation of the bulk, in our DFT code (2 atoms): 18 s on 16 vCPUs (AMD EPYC).", "RPBE single points of the bicrystal and the perfect crystal, in our DFT code (88 atoms): 48 s on one H100.", "RPBE single point of the cleaved cell, in our DFT code (176 atoms): 94 s on one H100.", "RPBE single point of the bicrystal, on the k-points of its wider cleaved cell, in our DFT code (88 atoms): 44 s on one H100.", "search for the perfect crystal's weakest flat cut, on the learned potential PET-MAD (52 atoms): 37 s on 8 vCPUs (AMD EPYC)."]}